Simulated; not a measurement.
{"series": "Adsorption of the compounds MMe3 on hydroxylated bixbyite Y₂O₃(111), with 3.1 bridging OH per nm²", "what_changes": "the central atom M", "about": "These values are gathered from the members' own records, and the series may have further members that aren't given here. A pair of members is compared in the methods that have both. The methods disagree on it if two put it in opposite orders, each by more than any stated margin, and it's otherwise too close to tell if one is within that margin. Signs are counted likewise. A percentage is null where the mean size is within the margin. Agreement between methods doesn't show that they're right.", "quantities": [{"quantity": "adsorption energy, in eV", "methods_and_checks": ["Plane-wave PAW DFT, with one adsorbate in a periodic slab's cell. A learned potential proposed the poses, r²SCAN+rVV10 relaxed the best, and the other functionals took its lowest structure, which they relaxed again on metals and left as it was elsewhere, so another form may be lower in them. Each value is for the lowest structure found in which the adsorbate stays whole, counted from the clean slab and the free adsorbate, and is negative for binding. A member that reacted in every start, or in effect in its lowest structure, is missing. Reactions weren't searched for and no barrier was calculated, so a member with no remark on a lower product may be only metastable too. Members can also differ in their cell, as each one's coverage shows, and unlike surfaces in their slab's thickness and in how fully they're ended."], "members": [{"member": "AlMe3", "note": "0.5 per nm²; Al bonded to the surface's O at 1.80 Å; counted from the monomer, though its vapour can be largely dimers; its class is unchecked against measurements", "r²SCAN+rVV10": -2.79, "rev-vdW-DF2": -2.38, "RPBE-D3": -2.34, "HSE06-D3": -2.92, "ωB97M-V": -2.79}, {"member": "GaMe3", "note": "0.5 per nm²; Ga bonded to the surface's O at 1.94 Å; its class is unchecked against measurements", "r²SCAN+rVV10": -2.02, "rev-vdW-DF2": -1.63, "RPBE-D3": -1.6, "HSE06-D3": -2.14, "ωB97M-V": -2.01}, {"member": "InMe3", "note": "0.5 per nm²; In bonded to the surface's O at 2.17 Å; its class is unchecked against measurements", "r²SCAN+rVV10": -1.96, "rev-vdW-DF2": -1.57, "RPBE-D3": -1.54, "HSE06-D3": -2.07, "ωB97M-V": -1.96}], "agreement": {"margin": 0.05, "all methods": {"on_each_member's_sign": {"agree": 3, "disagree": 0}, "on_each_pair's_order": {"agree": 2, "disagree": 0, "too_close_to_tell": 1}}, "rev-vdW-DF2 against r²SCAN+rVV10": {"on_each_member's_sign": {"agree": 3, "disagree": 0}, "on_each_pair's_order": {"agree": 3, "disagree": 0}, "mean_difference": 0.397, "mean_absolute_difference_as_percent_of_the_mean_size": 17.6, "mean_absolute_difference_in_changes_between_members_as_percent_of_their_mean_size": 2.4}, "RPBE-D3 against r²SCAN+rVV10": {"on_each_member's_sign": {"agree": 3, "disagree": 0}, "on_each_pair's_order": {"agree": 3, "disagree": 0}, "mean_difference": 0.43, "mean_absolute_difference_as_percent_of_the_mean_size": 19.1, "mean_absolute_difference_in_changes_between_members_as_percent_of_their_mean_size": 3.6}, "HSE06-D3 against r²SCAN+rVV10": {"on_each_member's_sign": {"agree": 3, "disagree": 0}, "on_each_pair's_order": {"agree": 3, "disagree": 0}, "mean_difference": -0.12, "mean_absolute_difference_as_percent_of_the_mean_size": 5.3, "mean_absolute_difference_in_changes_between_members_as_percent_of_their_mean_size": 2.4}, "ωB97M-V against r²SCAN+rVV10": {"on_each_member's_sign": {"agree": 3, "disagree": 0}, "on_each_pair's_order": {"agree": 2, "disagree": 0, "too_close_to_tell": 1}, "mean_difference": 0.00333, "mean_absolute_difference_as_percent_of_the_mean_size": 0.1, "mean_absolute_difference_in_changes_between_members_as_percent_of_their_mean_size": 1.2}}}]}